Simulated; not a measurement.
{"reaction": "CoCp2 + Si(NH2)(OSiH3)3 → Co(NH2)Cp + Si(OSiH3)3(cyclo[CHCHCHCHCH])", "site": "Si(NH2)(OSiH3)3 stands for an amino group on oxide. The surface is silicon oxynitride.", "what": "Exchange. It breaks Co–C and Si–N, and makes Co–N and Si–C.", "abbreviations": {"Cp": "cyclopentadienyl, C5H5"}, "about": "In area-selective deposition, unwanted growth often starts at a few sites or flaws of the surface that should stay bare. This is one first reaction at such a site, of a precursor, a fragment of one, an inhibitor, a co-reactant or a by-product. The second reactant is a small molecule that stands for one site of a surface, and its other groups only cap the bonds that would go on into the solid. It's free in the gas, so it lacks the solid's stiffness, crowding and neighbouring sites, and a cap that bends round and binds can set a value or a trend. Each molecule is taken as a monomer, though some dimerise, as many of Al's do. The entropies and rates are those of two free molecules, so they don't give a chance of sticking to a surface. The reaction was listed by rule, so the same pair may react faster in another way, and its molecules may never have been made. A complex may be held by a cap, and needn't be the lowest. Formulas show which atoms were joined at the start, and no multiple bonds.", "method": {"program": "PySCF 2.15.1, in Gaussian basis sets with density fitting. Elements beyond Kr have scalar-relativistic core potentials, and lighter ones no relativity.", "search": "The learned potential OrbMol-v2 searched each molecule's shapes, conformers and spins. It sought the path from random guesses with the bonds half made, and by drawing the free molecules together, and followed each saddle down on both sides. Isomers of one complex are taken to interconvert freely.", "structures": "The lowest few forms of each molecule and the lowest path's saddles were relaxed in ωB97X-D3(BJ), in def2-TZVP with def2-SVP on C and H. So were that path's intermediates, and the reactants' complex and the deepest one where the potential binds them by over 34 kJ/mol, in one whole spin. That functional also gave the harmonic vibrations (by finite differences), the dipoles, the Mayer bond orders and the Hirshfeld charges, whose free atoms are spherical, spin-restricted Hartree–Fock ones.", "energies": "Single points on those structures in def2-TZVPD, with no counterpoise correction. ωB97M-V is the main method, and each molecule has the spin that is lowest in it. Open shells are unrestricted, and so is a singlet saddle, pair's complex or molecule with a partly filled d shell, where ωB97X-D3(BJ) finds that lower. Those states were tested for stability only in that functional, from which the others start. The d⁰ molecules of Cr, Ru and Os were tested too, unless a doubt says otherwise, but are taken as open shells only where all four functionals prefer that by 8 kJ/mol or more, since exact exchange favours it. Other singlet molecules are restricted and untested. r²SCAN has no exact exchange, and usually puts barriers too low. Spin–orbit coupling is left out, but for the levels of free O, OH and halogen atoms, which are from separate first-order PBE0 runs in our DFT code.", "thermal_terms": "Ideal gases at 1 bar, of rigid rotors with unscaled harmonic vibrations, each in one conformer. The entropy of modes under about 100 cm⁻¹ is damped by Grimme's formula. All the methods share these terms.", "rates": "Transition-state theory from the free reactants over each saddle, with Eckart's tunnelling. That is in series with their meeting, as hard spheres 5 Å across, and with the products' parting, by detailed balance with such a meeting (or for a single product, with its falling apart at kT/h). They're forward rates, in the limit of high pressure, with any complex in a steady state. An error of 10 kJ/mol changes one eightfold at 300 °C. The shared entropies' error can be tenfold too, and isn't in the spread."}, "known_errors": ["Against measurements on small molecules, ωB97M-V missed three of our five marks. Its reaction enthalpies are off by 7 kJ/mol on average (8%) in 27 cases with no transition metal, which passed, and by 20 (24%) in 14 with one, which missed. Its 16 rates of abstraction are off threefold on average, which passed. Its 12 other rates are off twentyfold, and their changes between like cases by 106%, which missed. The worst are its only two of transition metals: Ti(NMe2)4 with NH3 is ten million times too slow, for no known reason, and Fe(CO)4 with H2, which changes spin, 20,000 times too fast. Its 20 activation energies are off by 7 kJ/mol (42%), which missed. In that order CCSD(T), which lacks that Ti case, is off by 6%, 16%, elevenfold, eightfold and 21%. Four more cases have no calculated rate. Nearly all the rates are of silanes and germanes, and none is of Mo, W, Ru, Rh or Ir, nor of an exchange between centres, a silylation, an addition to an oxo or a transfer of O.", "In 47 random cases with a rate, most of them small, a separate search from other random starts gave one over ten times higher in 1 (2%), by 300,000 times, and over ten times lower in 2.", "DFT refines only the potential's lowest saddle for a stage, unless that fails. ", "No site's model was checked against a measurement on a surface. So a small difference between two sites may be chance."], "molecules": {"CoCp2": {"spin": "doublet", "other_spins_over_it_kJ_mol": {"quartet": {"ωB97M-V": 6.2, "PW6B95-D3(BJ)": 14.9, "PBE0-D3(BJ)": 9.6, "r²SCAN-D4": 52.0}}, "reacting_bonds": ["Co–C 2.08 Å, order 0.49; summed over that group's 5 donor atoms, 2.18"], "charges_e": ["Co +0.12"], "dipole_D": 0.0, "symmetry_number": 10}, "Si(NH2)(OSiH3)3": {"spin": "singlet", "reacting_bonds": ["Si–N 1.70 Å, order 1.31"], "charges_e": ["Si +0.58"], "dipole_D": 1.16, "symmetry_number": 1}, "Co(NH2)Cp": {"spin": "quartet", "reacting_bonds": ["Co–N 1.82 Å, order 1.07"], "charges_e": ["Co +0.33"], "dipole_D": 0.69, "symmetry_number": 1}, "Si(OSiH3)3(cyclo[CHCHCHCHCH])": {"spin": "singlet", "reacting_bonds": ["Si–C 1.87 Å, order 0.98"], "charges_e": ["Si +0.56"], "dipole_D": 0.71, "symmetry_number": 1}}, "reaction_enthalpy_at_298_K_kJ_mol": {"ωB97M-V": 158.6, "PW6B95-D3(BJ)": 168.6, "PBE0-D3(BJ)": 151.4, "r²SCAN-D4": 197.9, "range": "46.5 kJ/mol, 27% of their mean size", "signs": "agree"}, "of_which_zero_point_kJ_mol": -1.4, "reaction_entropy_at_298_K_J_mol_K": 17.2, "ωB97M-V_reaction_free_energy_at_1_bar_kJ_mol": {"100 °C": 151.8, "200 °C": 149.5, "300 °C": 147.0, "400 °C": 144.5}, "paths": [{"whole_spin": "doublet", "tries": 248, "path": "The lowest found. A lower one may exist.", "stages": [{"saddle_between": "the reactants' complex and an intermediate with both the old and the new bonds, by descents on the potential, whose saddle is like this one", "imaginary_mode_cm-1": "73i", "enthalpy_over_the_free_reactants_at_298_K_kJ_mol": {"ωB97M-V": 115.8, "PW6B95-D3(BJ)": 117.8, "PBE0-D3(BJ)": 112.1, "r²SCAN-D4": 121.2, "range": "9.1 kJ/mol, 8% of their mean size", "signs": "agree"}, "of_which_zero_point_kJ_mol": 15.0, "entropy_at_298_K_J_mol_K": -250.1, "parting": ["Co–C 2.27 Å, order 0.32; summed over that group's 5 donor atoms, 0.83", "Si–N 1.89 Å, order 0.91"], "forming": ["Co–N 1.93 Å, order 0.68", "Si–C 2.04 Å, order 0.70"], "other_bonds_between_the_two": ["C–Si 2.59 Å, order 0.15"], "charge_on_the_first_reactants_atoms_e": 0.23, "spin_on_them": 1.01, "structure_Å": "Co 0.00 0.00 0.00; C -1.61 0.02 -1.43; H -2.62 -0.33 -1.21; C -0.52 -0.78 -1.89; H -0.57 -1.84 -2.12; C 0.63 0.06 -2.05; H 1.62 -0.26 -2.38; C 0.28 1.34 -1.57; H 0.94 2.20 -1.52; C -1.12 1.32 -1.19; H -1.68 2.16 -0.80; C -0.61 -1.79 1.25; H -1.54 -2.07 0.75; C 0.74 -2.05 0.76; H 1.00 -2.55 -0.17; C 1.63 -1.71 1.76; H 2.72 -1.84 1.73; C 0.89 -1.12 2.88; H 1.20 -1.30 3.91; C -0.51 -1.25 2.52; H -1.35 -0.96 3.17; N 0.41 1.18 1.48; H -0.44 1.33 2.01; H 0.67 2.10 1.13; Si 1.78 0.71 2.69; O 1.25 1.86 3.76; Si 1.81 2.12 5.29; H 1.03 3.27 5.83; H 1.56 0.94 6.17; H 3.25 2.48 5.32; O 3.00 0.09 3.74; Si 4.62 0.10 3.55; H 5.19 1.46 3.41; H 5.22 -0.55 4.74; H 5.01 -0.69 2.35; O 2.91 1.20 1.55; Si 3.71 1.00 0.16; H 5.15 1.30 0.36; H 3.20 1.93 -0.88; H 3.58 -0.39 -0.36"}, {"imaginary_mode_cm-1": "82i", "enthalpy_over_the_free_reactants_at_298_K_kJ_mol": {"ωB97M-V": 138.0, "PW6B95-D3(BJ)": 142.7, "PBE0-D3(BJ)": 129.2, "r²SCAN-D4": 119.1, "range": "23.6 kJ/mol, 18% of their mean size", "signs": "agree"}, "of_which_zero_point_kJ_mol": 11.3, "entropy_at_298_K_J_mol_K": -233.0, "parting": ["Co–C 2.08 Å, order 0.53; summed over that group's 5 donor atoms, 1.08", "Si–N 2.75 Å, order 0.16"], "forming": ["Co–N 1.82 Å, order 0.91", "Si–C 1.88 Å, order 0.98"], "charge_on_the_first_reactants_atoms_e": 0.18, "spin_on_them": 0.92, "structure_Å": "Co 0.00 0.00 0.00; C 1.13 0.37 -3.23; H 1.89 0.82 -3.87; C -0.13 1.09 -2.82; H -0.78 1.26 -3.70; C -0.81 0.09 -1.91; H -1.88 0.13 -1.73; C -0.02 -1.06 -1.85; H -0.37 -2.05 -1.54; C 1.17 -0.86 -2.68; H 1.98 -1.59 -2.79; C -1.68 -0.97 0.88; H -2.52 -1.37 0.31; C -0.51 -1.70 1.26; H -0.29 -2.74 1.01; C 0.34 -0.81 1.93; H 1.34 -1.04 2.31; C -0.31 0.46 2.01; H 0.10 1.36 2.48; C -1.59 0.35 1.40; H -2.32 1.14 1.28; N 1.41 1.10 -0.37; H 2.08 0.79 -1.06; H 1.91 1.51 0.40; Si 0.16 2.81 -2.13; O -0.63 3.21 -0.76; Si -0.29 3.91 0.68; H -0.41 5.39 0.55; H -1.29 3.44 1.68; H 1.07 3.59 1.16; O 1.72 3.31 -2.15; Si 2.50 4.73 -2.39; H 2.25 5.64 -1.24; H 3.95 4.44 -2.48; H 2.05 5.39 -3.64; O -0.58 3.76 -3.26; Si -1.31 5.22 -3.12; H -0.51 6.13 -2.25; H -2.67 5.08 -2.52; H -1.43 5.82 -4.47"}], "lowest_complexes_found": [{"what": "the reactants' complex", "enthalpy_over_the_free_reactants_at_298_K_kJ_mol": {"ωB97M-V": -25.3, "PW6B95-D3(BJ)": -25.5, "PBE0-D3(BJ)": -26.2, "r²SCAN-D4": -24.4, "range": "1.8 kJ/mol, 7% of their mean size", "signs": "agree"}, "entropy_at_298_K_J_mol_K": -168.3, "parting": ["Co–C 2.07 Å, order 0.52; summed over that group's 5 donor atoms, 2.27", "Si–N 1.69 Å, order 1.35"], "forming": ["Co–N 3.97 Å, order 0.00", "Si–C 3.96 Å, order 0.00"], "charge_on_the_first_reactants_atoms_e": 0.03, "spin_on_them": 1.0}, {"what": "an intermediate with both the old and the new bonds", "enthalpy_over_the_free_reactants_at_298_K_kJ_mol": {"ωB97M-V": 99.6, "PW6B95-D3(BJ)": 105.7, "PBE0-D3(BJ)": 91.1, "r²SCAN-D4": 94.2, "range": "14.6 kJ/mol, 15% of their mean size", "signs": "agree"}, "entropy_at_298_K_J_mol_K": -240.1, "parting": ["Co–C 2.14 Å, order 0.48; summed over that group's 5 donor atoms, 1.01", "Si–N 1.92 Å, order 0.81"], "forming": ["Co–N 1.92 Å, order 0.72", "Si–C 1.95 Å, order 0.84"], "charge_on_the_first_reactants_atoms_e": 0.28, "spin_on_them": 1.0}]}, {"whole_spin": "quartet", "tries": 248, "path": "The lowest found, which DFT didn't confirm whole, so it has no rate. A lower one may exist.", "stages": [{"no_saddle_in_DFT": "The potential has one between the reactants' complex and the products' complex. Its run crashed, or ran out of time or memory."}]}], "rates": {"whole_spin": "doublet", "caution": "Some of these results are doubtful; see the notes after them.", "°C": [100, 200, 300, 400], "log10_rate_constant_cm3_per_molecule_and_s": {"ωB97M-V": [-37.9, -33.6, -30.7, -28.7], "PW6B95-D3(BJ)": [-38.5, -34.1, -31.1, -29.1], "PBE0-D3(BJ)": [-36.6, -32.6, -30.0, -28.1], "r²SCAN-D4": [-36.7, -32.5, -30.0, -28.2], "range": [1.9, 1.6, 1.1, 1.0]}, "ωB97M-V_log10_chance_per_collision": [-28.2, -24.0, -21.2, -19.2], "ωB97M-V_limited_at_300_°C_by": "a saddle", "ωB97M-V_tunnelling_factor_at_the_highest_saddle": [1.0, 1.0, 1.0, 1.0], "notes_on_the_results": {"caution": ["The quartet path has no rate, and may lie lower, so the real rate may be far higher than the one given."]}}, "doubts": ["Some of these results are doubtful; see the notes after them."], "notes_on_the_results": {"doubts": ["The rate is the doublet path's, which the products in their lowest spins can reach only by a change of spin. That crossing wasn't calculated, and can make it far slower, unless they can first form in that spin at little cost.", "The quartet path has no rate, and may lie lower, so the real rate may be far higher than the one given."]}, "run_times": ["search over shapes, conformers and spins, with the learned potential OrbMol-v2, 3 runs (14 to 21 atoms): 65 to 168 s each on 4 vCPUs (AMD EPYC, Intel Xeon).", "ωB97X-D3(BJ) relaxations and vibrations, and single points in four functionals, in PySCF, 2 runs (14 to 21 atoms): 2,096 to 5,357 s each on 8 vCPUs (AMD EPYC).", "ωB97X-D3(BJ) relaxations and vibrations, and single points in four functionals, in PySCF, 2 runs (19 to 26 atoms): 1,183 to 2,479 s each on 16 vCPUs (AMD EPYC).", "search over shapes, conformers and spins, with the learned potential OrbMol-v2 (26 atoms): 172 s on 16 vCPUs (AMD EPYC).", "search for a reaction's path, with the learned potential OrbMol-v2, 4 runs (40 atoms): 2,647 to 5,101 s each on 16 vCPUs (AMD EPYC, Intel Xeon).", "ωB97X-D3(BJ) saddle search and vibrations, and single points in four functionals, in PySCF, 2 runs (40 atoms): 21,788 to 27,131 s each on 32 vCPUs (AMD EPYC).", "ωB97X-D3(BJ) relaxation of a complex, its vibrations, and single points in four functionals, in PySCF, 2 runs (40 atoms): 20,929 to 29,950 s each on 32 vCPUs (AMD EPYC).", "a saddle search in PySCF, with no result as it passed its time limit: 60,004 s on 32 vCPUs (AMD EPYC).", "a saddle search in PySCF, with no result as it passed its time limit: 60,004 s on 60 vCPUs (AMD EPYC)."]}